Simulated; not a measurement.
{"series": "Cu clusters on α-cristobalite SiO₂(101) with 4.9 F per nm²", "what_changes": "the number of atoms", "about": "These values are gathered from the members' own records, and the series may have further members that aren't given here. A pair of members is compared in the methods that have both. The methods disagree on it if two put it in opposite orders, each by more than any stated margin, and it's otherwise too close to tell if one is within that margin. Signs are counted likewise. A percentage is null where the mean size is within the margin. Agreement between methods doesn't show that they're right.", "quantities": [{"quantity": "heaped less flat, for the whole cluster (positive if flat is lower), in eV", "methods_and_checks": ["Slab DFT in our DFT code, on the lowest flat and heaped clusters that a search with learned potentials and DFT found. Each semilocal method relaxed those, and any hybrid's or VASP's values are single points. A positive binding is a gain. One that breaks or much stretches a bond of the slab counts as reacted, and is used only where no other was found, or where most clusters react. A cluster is heaped if an atom sits on top of others, or stands over 1.2 Å above one and clearly further from the slab, so an upright one counts. Any other is called flat, and can be tilted, puckered or even three-dimensional. Either may be a saddle. This method missed our own marks against measurements. In r²SCAN+rVV10, dimers' binding on metals had a median error of 47% (0.09 eV; always guessing the measured median gives 34%), too strong in 6 of 14, with the right sign in 10 of 11 changes over 0.1 eV. Lone atoms' binding, nearly all on metals, had a median error of 26% (0.53 eV; always guessing the measured median gives 15%), too strong in 21 of 26, with the right sign in 48 of 62 changes over 0.1 eV. Whether the flat cluster of six is the lower gave the observed wetting in 50 of 59 pairs, and wrongly said 'wets' in 9 and 'does not wet' in 0, while guessing that metals alone are wetted gets 50. No nitride, silica or passivated face was among these. The search can miss a form's lowest cluster, and the slab, its mesh or a sheet's cell can be too small. A search of twice the effort from another seed, on 25 random pairs whose surface mostly stays intact, ended over 0.1 eV lower for 8 of 129 structures and as much higher for 1 (by at most 1.2 eV, or 11% of that one's binding against free atoms). It found 6 forms that the first hadn't, and missed 3. With a denser mesh (and a metal one layer thicker) or a wider sheet, the binding per atom of 12 clusters of four against free atoms moved by at most 0.09 eV (2%). Heaped less flat moved by at most 0.11 eV (10% of its mean size), but for one case whose new search missed the lowest heap, by 2.0 eV."], "members": [{"member": "2 atoms", "r²SCAN+rVV10": -0.11, "PBEsol": -0.13, "rev-vdW-DF2": -0.06, "HSE06+D3(BJ)": -0.04}, {"member": "3 atoms", "note": "Its flat form's atoms differ in height by 1.0 Å, so that form isn't a level layer.", "r²SCAN+rVV10": -0.13, "rev-vdW-DF2": -0.11}, {"member": "4 atoms", "r²SCAN+rVV10": -0.08, "PBEsol": -0.15, "rev-vdW-DF2": -0.09, "HSE06+D3(BJ)": -0.06}, {"member": "5 atoms", "note": "Its own record lists doubts.", "r²SCAN+rVV10": -0.11, "PBEsol": -0.22, "rev-vdW-DF2": 0.07}, {"member": "6 atoms", "note": "Its own record lists doubts.", "r²SCAN+rVV10": -0.11, "PBEsol": -0.21, "rev-vdW-DF2": 0.13, "HSE06+D3(BJ)": 0.19}], "agreement": {"margin": 0.05, "all methods": {"on_each_member's_sign": {"agree": 2, "disagree": 2, "too_close_to_tell": 1}, "on_each_pair's_order": {"agree": 0, "disagree": 4, "too_close_to_tell": 6}}, "rev-vdW-DF2 against r²SCAN+rVV10": {"on_each_member's_sign": {"agree": 3, "disagree": 2}, "on_each_pair's_order": {"agree": 0, "disagree": 0, "too_close_to_tell": 10}, "mean_difference": 0.096, "mean_absolute_difference_as_percent_of_the_mean_size": 92.6, "mean_absolute_difference_in_changes_between_members_as_percent_of_their_mean_size": null}, "PBEsol against r²SCAN+rVV10": {"on_each_member's_sign": {"agree": 4, "disagree": 0}, "on_each_pair's_order": {"agree": 0, "disagree": 0, "too_close_to_tell": 6}, "mean_difference": -0.075, "mean_absolute_difference_as_percent_of_the_mean_size": 73.2, "mean_absolute_difference_in_changes_between_members_as_percent_of_their_mean_size": null}, "HSE06+D3(BJ) against r²SCAN+rVV10": {"on_each_member's_sign": {"agree": 1, "disagree": 1, "too_close_to_tell": 1}, "on_each_pair's_order": {"agree": 0, "disagree": 0, "too_close_to_tell": 3}, "mean_difference": 0.13, "mean_absolute_difference_as_percent_of_the_mean_size": 130.0, "mean_absolute_difference_in_changes_between_members_as_percent_of_their_mean_size": null}}}, {"quantity": "binding of the last atom, against a lone adatom, in eV", "methods_and_checks": ["Slab DFT in our DFT code, on the lowest flat and heaped clusters that a search with learned potentials and DFT found. Each semilocal method relaxed those, and any hybrid's or VASP's values are single points. A positive binding is a gain. One that breaks or much stretches a bond of the slab counts as reacted, and is used only where no other was found, or where most clusters react. A cluster is heaped if an atom sits on top of others, or stands over 1.2 Å above one and clearly further from the slab, so an upright one counts. Any other is called flat, and can be tilted, puckered or even three-dimensional. Either may be a saddle. This method missed our own marks against measurements. In r²SCAN+rVV10, dimers' binding on metals had a median error of 47% (0.09 eV; always guessing the measured median gives 34%), too strong in 6 of 14, with the right sign in 10 of 11 changes over 0.1 eV. Lone atoms' binding, nearly all on metals, had a median error of 26% (0.53 eV; always guessing the measured median gives 15%), too strong in 21 of 26, with the right sign in 48 of 62 changes over 0.1 eV. Whether the flat cluster of six is the lower gave the observed wetting in 50 of 59 pairs, and wrongly said 'wets' in 9 and 'does not wet' in 0, while guessing that metals alone are wetted gets 50. No nitride, silica or passivated face was among these. The search can miss a form's lowest cluster, and the slab, its mesh or a sheet's cell can be too small. A search of twice the effort from another seed, on 25 random pairs whose surface mostly stays intact, ended over 0.1 eV lower for 8 of 129 structures and as much higher for 1 (by at most 1.2 eV, or 11% of that one's binding against free atoms). It found 6 forms that the first hadn't, and missed 3. With a denser mesh (and a metal one layer thicker) or a wider sheet, the binding per atom of 12 clusters of four against free atoms moved by at most 0.09 eV (2%). Heaped less flat moved by at most 0.11 eV (10% of its mean size), but for one case whose new search missed the lowest heap, by 2.0 eV."], "members": [{"member": "2 atoms", "r²SCAN+rVV10": 2.47, "PBEsol": 2.69, "rev-vdW-DF2": 2.31, "HSE06+D3(BJ)": 1.93}, {"member": "3 atoms", "note": "Its flat form's atoms differ in height by 1.0 Å, so that form isn't a level layer.", "r²SCAN+rVV10": 1.62, "PBEsol": 1.72, "rev-vdW-DF2": 1.37}, {"member": "4 atoms", "r²SCAN+rVV10": 2.67, "PBEsol": 2.83, "rev-vdW-DF2": 2.5}, {"member": "5 atoms", "note": "Its own record lists doubts.", "r²SCAN+rVV10": 2.21, "PBEsol": 2.38, "rev-vdW-DF2": 1.93}, {"member": "6 atoms", "note": "Its own record lists doubts.", "r²SCAN+rVV10": 2.91, "PBEsol": 3.06, "rev-vdW-DF2": 2.73}], "agreement": {"margin": 0.05, "all methods": {"on_each_member's_sign": {"agree": 5, "disagree": 0}, "on_each_pair's_order": {"agree": 10, "disagree": 0}}, "PBEsol against r²SCAN+rVV10": {"on_each_member's_sign": {"agree": 5, "disagree": 0}, "on_each_pair's_order": {"agree": 10, "disagree": 0}, "mean_difference": 0.16, "mean_absolute_difference_as_percent_of_the_mean_size": 6.7, "mean_absolute_difference_in_changes_between_members_as_percent_of_their_mean_size": 8.6}, "rev-vdW-DF2 against r²SCAN+rVV10": {"on_each_member's_sign": {"agree": 5, "disagree": 0}, "on_each_pair's_order": {"agree": 10, "disagree": 0}, "mean_difference": -0.208, "mean_absolute_difference_as_percent_of_the_mean_size": 8.8, "mean_absolute_difference_in_changes_between_members_as_percent_of_their_mean_size": 10.5}}}, {"quantity": "energy per atom over the bulk metal, in eV", "methods_and_checks": ["Slab DFT in our DFT code, on the lowest flat and heaped clusters that a search with learned potentials and DFT found. Each semilocal method relaxed those, and any hybrid's or VASP's values are single points. A positive binding is a gain. One that breaks or much stretches a bond of the slab counts as reacted, and is used only where no other was found, or where most clusters react. A cluster is heaped if an atom sits on top of others, or stands over 1.2 Å above one and clearly further from the slab, so an upright one counts. Any other is called flat, and can be tilted, puckered or even three-dimensional. Either may be a saddle. This method missed our own marks against measurements. In r²SCAN+rVV10, dimers' binding on metals had a median error of 47% (0.09 eV; always guessing the measured median gives 34%), too strong in 6 of 14, with the right sign in 10 of 11 changes over 0.1 eV. Lone atoms' binding, nearly all on metals, had a median error of 26% (0.53 eV; always guessing the measured median gives 15%), too strong in 21 of 26, with the right sign in 48 of 62 changes over 0.1 eV. Whether the flat cluster of six is the lower gave the observed wetting in 50 of 59 pairs, and wrongly said 'wets' in 9 and 'does not wet' in 0, while guessing that metals alone are wetted gets 50. No nitride, silica or passivated face was among these. The search can miss a form's lowest cluster, and the slab, its mesh or a sheet's cell can be too small. A search of twice the effort from another seed, on 25 random pairs whose surface mostly stays intact, ended over 0.1 eV lower for 8 of 129 structures and as much higher for 1 (by at most 1.2 eV, or 11% of that one's binding against free atoms). It found 6 forms that the first hadn't, and missed 3. With a denser mesh (and a metal one layer thicker) or a wider sheet, the binding per atom of 12 clusters of four against free atoms moved by at most 0.09 eV (2%). Heaped less flat moved by at most 0.11 eV (10% of its mean size), but for one case whose new search missed the lowest heap, by 2.0 eV."], "members": [{"member": "2 atoms", "r²SCAN+rVV10": 2.67, "PBEsol": 2.65, "rev-vdW-DF2": 2.3}, {"member": "3 atoms", "note": "Its flat form's atoms differ in height by 1.0 Å, so that form isn't a level layer.", "r²SCAN+rVV10": 2.55, "PBEsol": 2.53, "rev-vdW-DF2": 2.23}, {"member": "4 atoms", "r²SCAN+rVV10": 2.22, "PBEsol": 2.18, "rev-vdW-DF2": 1.91}, {"member": "5 atoms", "note": "Its own record lists doubts.", "r²SCAN+rVV10": 2.12, "PBEsol": 2.07, "rev-vdW-DF2": 1.83}, {"member": "6 atoms", "note": "Its own record lists doubts.", "r²SCAN+rVV10": 1.93, "PBEsol": 1.88, "rev-vdW-DF2": 1.65}], "agreement": {"margin": 0.04, "all methods": {"on_each_member's_sign": {"agree": 5, "disagree": 0}, "on_each_pair's_order": {"agree": 10, "disagree": 0}}, "PBEsol against r²SCAN+rVV10": {"on_each_member's_sign": {"agree": 5, "disagree": 0}, "on_each_pair's_order": {"agree": 10, "disagree": 0}, "mean_difference": -0.036, "mean_absolute_difference_as_percent_of_the_mean_size": 1.6, "mean_absolute_difference_in_changes_between_members_as_percent_of_their_mean_size": 4.7}, "rev-vdW-DF2 against r²SCAN+rVV10": {"on_each_member's_sign": {"agree": 5, "disagree": 0}, "on_each_pair's_order": {"agree": 10, "disagree": 0}, "mean_difference": -0.314, "mean_absolute_difference_as_percent_of_the_mean_size": 13.7, "mean_absolute_difference_in_changes_between_members_as_percent_of_their_mean_size": 11.0}}}]}